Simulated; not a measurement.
{"formula": "Ba2MgPoO6", "space_group": "Fm-3m", "property": "Bader charges", "method": {"name": "r²SCAN, with Bader's analysis of the density", "program": "our DFT code", "known_error": "In our tests on over 100 crystals, our DFT code's and VASP's mean charges of an element differed by 0.01 e in the median, and by about 0.3 e at most, in perchlorates, where our DFT code's match a calculation with all the electrons."}, "notes": ["A Bader charge is not an oxidation state: in a salt it's usually smaller, and in an alloy it also counts how the atoms share the space.", "Our own script averages the atoms' charges, and gives any maximum of the density on a bond between two like atoms of a non-metal or metalloid to those atoms.", "The values leave out spin–orbit coupling.", "The remaining notes are on the crystal's structure and ground state.", "Nearly all the compounds of Po from which the hull is built are copies of like elements' compounds, so a missing competing phase is likelier than usual."], "caution": "The crystal's structure or ground state is in some doubt; see the notes after the results.", "structure": {"cell": {"a": 8.296}, "sites": [["Ba", "8c", 0.25, 0.25, 0.25], ["Mg", "4a", 0, 0, 0], ["Po", "4b", 0.5, 0.5, 0.5], ["O", "24e", 0.2539, 0, 0]], "relaxed_in": "r²SCAN", "starting_structure": "a guess, made by putting other elements into another crystal's structure, with its cell estimated from like compounds, by learned potentials and a fit to DFT's volumes"}, "values": {"mean_charges_e": {"Ba": 1.59, "Mg": 1.77, "Po": 2.99, "O": -1.32}, "mean_basin_volumes_Å3": {"Ba": 22.0, "Mg": 4.8, "Po": 11.1, "O": 13.8}}, "ground_state": {"method": "r²SCAN", "program": "our DFT code", "energy_above_hull_meV_per_atom": 0, "magnetic_order": "none"}, "notes_on_the_results": {"notes": ["The remaining notes are on the crystal's structure and ground state.", "Spin–orbit coupling narrows the gap in r²SCAN little, if at all. In our tests on such compounds of Pb, Bi or Po, that gap was typically 20 to 30% narrower than HSE06's, which may itself be too wide."]}, "run_times": {"this_property": ["Our DFT code, r²SCAN single point with Bader charges (10 atoms, 7×7×7 k-mesh): 10 s on 4 vCPUs (Intel Xeon)."]}}